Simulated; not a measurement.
{"series": "Local modes of Si on a site of Hf paired with another defect, in hafnon, HfSiO₄", "what_changes": "the partner, with the pair's charge", "about": "These values are gathered from the members' own records, and the series may have further members that aren't given here. A pair of members is compared in the methods that have both. The methods disagree on it if two put it in opposite orders, each by more than any stated margin, and it's otherwise too close to tell if one is within that margin. Signs are counted likewise. A percentage is null where the mean size is within the margin. Agreement between methods doesn't show that they're right.", "quantities": [{"quantity": "the harmonic wavenumber of the highest local vibrational mode of the defect's light atoms and their neighbours, in cm⁻¹", "methods_and_checks": ["Plane-wave PAW DFT in VASP, by finite displacements, in cells of 64 to 224 sites. Each method relaxes the defect itself, on one fixed lattice. A mode counts as local only outside the host's phonon bands, so a defect with none may still vibrate faster than one whose mode lies in a gap between them. Another method's value is for the mode that is highest in r²SCAN, though it may not be that method's own highest. It's r²SCAN's value times their ratio, which may be from a smaller cell or fewer k-points. A small v is a vacancy. For modes of heavier atoms, r²SCAN passed a check against 45 measured lines in semiconductors, with none in an oxide. It found no mode for one. Its harmonic values of the rest were 2.0% off on average and 9% at worst, and its changes between defects in one host were 8% off, with the right sign in 269 of the 270 that were over 3%. HSE06 was about 2% off, and PBEsol and RPBE 3 to 4% too low."], "members": [{"member": "Si_Hf–v_Hf(-4)", "note": "In r²SCAN it lies in the gap between the host's phonon bands, from 681 to 877 cm⁻¹. The light atom with the largest share is Si (25%), which is nearest to O at 1.59 Å and O at 1.59 Å. The defect has another mode, which lies higher and above the bands, but has no value here.", "r²SCAN": 786.0, "HSE06": 787.0, "PBEsol": 768.0, "RPBE": 778.0}, {"member": "Si_Hf–v_Hf(0)", "note": "In r²SCAN it lies 2% above the host's phonon bands, but so near them that the longest longitudinal optical waves, which the cell lacks, may reach it. It's mostly a motion of the atoms about the light ones. A small gap between its levels may soften it.", "r²SCAN": 1135.0, "HSE06": 1150.0, "PBEsol": 1112.0}, {"member": "Si_Hf–v_O(+2)", "note": "In r²SCAN it lies in the gap between the host's phonon bands, from 681 to 877 cm⁻¹. It's mostly a motion of the atoms about the light ones.", "r²SCAN": 848.0, "PBEsol": 832.0, "RPBE": 844.0}, {"member": "Si_Hf–v_O(-1)", "note": "In r²SCAN no such mode was found."}, {"member": "Si_Hf–v_O(-2)", "note": "In r²SCAN no such mode was found."}, {"member": "Si_Hf–Si_Hf(+2)", "note": "In r²SCAN it lies in the gap between the host's phonon bands, from 681 to 877 cm⁻¹. The light atom with the largest share is Si (10%), which is nearest to O at 1.60 Å and O at 1.61 Å.", "r²SCAN": 753.0, "HSE06": 760.0, "PBEsol": 728.0, "RPBE": 735.0}, {"member": "Si_Hf–Si_Hf(+3)", "note": "In r²SCAN it lies in the gap between the host's phonon bands, from 681 to 877 cm⁻¹. The light atom with the largest share is Si (12%), which is nearest to O at 1.60 Å and O at 1.61 Å.", "r²SCAN": 759.0, "HSE06": 768.0}, {"member": "Si_Hf–Y_Hf(-1)", "note": "In r²SCAN it lies in the gap between the host's phonon bands, from 681 to 877 cm⁻¹. It's mostly a motion of the atoms about the light ones.", "r²SCAN": 736.0, "HSE06": 755.0, "PBEsol": 687.0, "RPBE": 687.0}, {"member": "Si_Hf–Y_Hf(-2)", "note": "In r²SCAN no such mode was found."}, {"member": "La_Hf–Si_Hf(-2)", "note": "In r²SCAN no such mode was found."}], "agreement": {"margin": 10.0, "all methods": {"on_each_member's_sign": {"agree": 6, "disagree": 0}, "on_each_pair's_order": {"agree": 12, "disagree": 0, "too_close_to_tell": 2}}, "HSE06 against r²SCAN": {"on_each_member's_sign": {"agree": 5, "disagree": 0}, "on_each_pair's_order": {"agree": 8, "disagree": 0, "too_close_to_tell": 2}, "mean_difference": 10.2, "mean_absolute_difference_as_percent_of_the_mean_size": 1.2, "mean_absolute_difference_in_changes_between_members_as_percent_of_their_mean_size": 5.3}, "PBEsol against r²SCAN": {"on_each_member's_sign": {"agree": 5, "disagree": 0}, "on_each_pair's_order": {"agree": 10, "disagree": 0}, "mean_difference": -26.2, "mean_absolute_difference_as_percent_of_the_mean_size": 3.1, "mean_absolute_difference_in_changes_between_members_as_percent_of_their_mean_size": 8.2}, "RPBE against r²SCAN": {"on_each_member's_sign": {"agree": 4, "disagree": 0}, "on_each_pair's_order": {"agree": 6, "disagree": 0}, "mean_difference": -19.8, "mean_absolute_difference_as_percent_of_the_mean_size": 2.5, "mean_absolute_difference_in_changes_between_members_as_percent_of_their_mean_size": 39.3}}}]}